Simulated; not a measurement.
{"film": "amorphous InGaZnO₄ of low density (5.53 g/cm³)", "defect": "a doubly ionised oxygen vacancy", "series": "Oxygen vacancies in whole cells of amorphous In–Ga–Zn oxides, from film to film", "method": "Plane-wave PAW DFT in our DFT code, at the one k-point (¼, ¼, ¼) and at the film's own fixed lattice. r²SCAN found the structures, with the middle of a smooth cutoff at 330 eV in the searches and then at 540 eV. HSE06, DD-PBE0 and HISS are single points at those structures, at 510 eV. DD-PBE0 has 1/ε∞ = 0.292 of exact exchange, by the film's calculated ε∞, and HISS is a double range-separated hybrid. An even number of electrons was relaxed without spin, and then tested for a lower magnetic state in r²SCAN, but not in the hybrids. \"HSE06, relaxed\" has each structure converged again in HSE06. The search alone was at the k-point (½, ½, ½). A site is named by the metals about its O in the perfect film. A vacancy's site is the O's place that is left over when all O are matched to those by the least movement. The vacancy was relaxed at every O, and again with each near O halfway into it. Further starts came from a learned potential, which relaxed nine hard shakes at every O, and annealed the 16 lowest sites for 16 ps at up to 900 K. The neutral vacancy was relaxed at every O and about the lowest ionised forms, with metals drawn together, but had no anneal of its own, which may raise the level. A neutral form counts only if it keeps its electrons, though one that gives them to the conduction band may lie lower. A minimum or a hop wasn't kept if its atoms that move over 0.5 Å (16 or more, for a neutral form) form a chain across the cell, and so join their own images. A glass can relax for good when it's disturbed. So at low or limiting minima the defect was undone and the film relaxed, and any gain of over 0.05 eV was added back there, and at each minimum that is nearer to that film than to the first. That test can miss a gain, so a low site may still owe some of its depth to one. It can also find a gain that a form hadn't taken, which puts that form too high. A vacancy's O was put back in its own place and in other holes, 24 of them for the lowest sites. Hops between those minima were then tried in rounds, the likeliest to carry the flow first, by nudged elastic bands, and each saddle was converged and relaxed down both sides. It gets the lesser of their gains, and lies no lower than either. A converged elastic band also joins its own ends, at its top, and a low one that failed to was run longer, with twice the images. A band can step over a narrow saddle or a gain, or pass through a minimum or a hop that spans the cell, and so may join its ends too low. A minimum's chain across the cell was counted from the first film. But once the search had ended, up to two refused minima of charge +2 were tested further, if they lay over 0.05 eV under the lowest and had no chain as counted from a film that had relaxed for good. Each was kept if it stayed that low after more tests for a gain, and also after allowing for its change against plain vacancies in a cell four times as large. A gain that those tests found was also added back at any kept minimum that is nearer to its film than to every earlier one. The long-range barrier is the top of the lowest way that was found from a site to its own periodic image, over the cell's lowest site, without the zero-point energy. The diffusivity D is that of one defect in equilibrium on the whole periodic network, as the mean of three axes. The search aims at the lowest way in any direction, so D is often that of one channel, which repeats from cell to cell. Rates are from harmonic transition-state theory with quantum modes and no thermal expansion, times Skodje and Truhlar's tunnelling factor for a parabolic barrier. A prefactor is one saddle's rate divided by exp(−barrier/kT), so it includes the zero-point energy, which the barrier leaves out. Every method's rate has r²SCAN's prefactor, in which any other mode within 15 cm⁻¹ of zero counts as 15. The modes are the whole cell's, at the search's settings. A site's share of the time includes its vibrations' free energy, and a rate from the lowest site counts only for that site's share. Only the sites and saddles that matter most were converged at 540 eV, and have their own hybrids and modes. The rest keep the search's energies, moved as those moved on average, though a hybrid can reorder them by a few tenths of an eV. A linear fit of ours, of the hybrids' energies to interatomic distances, then picked any further minima of charge +2 that a hybrid might put under the lowest, and up to three of those were converged too. One was passed over if it lay in another relaxed film, or if its own or a neighbour's undoing showed a gain in r²SCAN, or by that fit one of over half its depth in a hybrid. No value is the fit's. It also picked saddles to converge, where their assumed heights made a hybrid's way across seem too low or too high. A step's free energy is never taken as lower than that of either end. Where unconverged minima more than halved D in that way, the weightiest were converged too. A missed hop would make D too low, and a missed deeper site too high. A real film also has rarer and deeper sites than one cell, and other defects that trap, so fewer defects should move more slowly there. A formation energy has the Fermi level at the same method's conduction edge, with the atoms at rest, counts O from ½O₂ and H from ½H₂, and has Kumagai and Oba's correction for a charge's images, as the mean over the cell's converged structures at that charge. The level is the Fermi level at which the lowest forms that were found at the two charges tie, wherever they lie in the cell. It's counted from that edge, so one in the gap is negative. D is the vacancy's, as the net flow of O that it carries, and not a tracer's. D at the edge is for the Fermi level at the conduction edge, if the ionised vacancy freely becomes the cell's lowest neutral one, which is assumed not to move. That one's hops would raise it, and a lower neutral form would lower it. It leaves out the charge +1, and the change in vibrations between those two. In, Ga and Zn count as bonded to O within 2.65, 2.35 and 2.5 Å, and to H within 2.45, 2.2 and 2.25. A bond to O is broken or made if it passes that by 0.15 Å on both sides.", "film's_making": "The film is modelled by 8 cubic, periodic and stoichiometric cells of 168 atoms, with no surface and no hydrogen of their own. A learned potential cooled each from a melt, at 10 K/ps from 1,900 to 700 K, in a swollen box that it then released, which left it less dense, with wider voids. r²SCAN relaxed the cells to zero pressure, though a cube keeps a shear stress of about 1 GPa, and aged them: it put a vacancy (neutral, and +2) or a proton at each O, or a hydride beside each metal atom, relaxed, undid that and relaxed again, and kept any form that was over 0.04 eV lower with no O–O or metal–metal bond. A wider search can still find lower ones. A sputtered or ALD film isn't made so, and its structure may differ.", "known_errors": "An ionised vacancy's change fills much of so small a cell, so one cell's figures are rough. In six cells of different compositions, r²SCAN's search went on with more starts at every O, about 65% more hops and a longer anneal at 1,000 K. That found a lower way across in three, by 0.10 to 0.32 eV, and moved the barrier by 0.13 eV (root mean square; 9%) and D at 300 °C by 0.9 of a decade. In 12 cells the lowest site and the two weightiest saddles were converged again in a cell eight times as large, in r²SCAN at the lower cutoff and with no new search. The heights of 19 saddles moved by 0.27 eV (root mean square; 19% of the mean barrier), and by up to 0.8, while 5 didn't converge. None of those cells was of lowered density. A minimum that is nearer to several relaxed films than to the first takes the greatest of their gains, which may be too much. At the search's own sites every method takes r²SCAN's gain, which the lowest has in about a third of the cells. Some of a site's depth in a hybrid may be a gain of the film's that r²SCAN lacks. The remaining tests were of single hops in such films. At the full cutoff and with opposite finite differences, 12 hops' r²SCAN prefactors moved by 0.08 of a decade (root mean square; 20%), but the harmonic approximation itself wasn't tested. At the same structures, 31 r²SCAN barriers differed in VASP by 0.05 eV (root mean square; 6%). Against the RPA at the same structures, 36 barriers of defects with H were on average 12% lower in r²SCAN, and 7 to 8% in HSE06 and DD-PBE0, while HISS's scattered by 12%. For 24 of bare vacancies, the root mean square difference was 5% in HSE06 and DD-PBE0, 10% in r²SCAN and 14% in HISS.", "lab_check": "We found no measured barrier or rate that is known to be this defect's, so these values are unchecked. Models of films' anneals and transistors' drift that were built on like calculations have missed their tests against measurements.", "cell": {"name": "cell 7", "atoms": "In24 Ga24 Zn24 O96", "side_Å": 13.14, "film's_density_g/cm³": 5.53, "defects_per_cm³": "4e+20"}, "search": "702 relaxations and 630 tried hops gave 517 minima and 317 saddles that were kept. Of those, 5 sites and 7 tops were converged at 540 eV and kept, which in r²SCAN at 300 °C have 99% of the defect's time and 93% of the resistance. The main ones are given.", "lowest_sites": [{"site": "O 131 (In2Zn)", "film's_change": {"furthest_move": "O by 1.78 Å", "move_over_0.5_Å": "9 O, 2 Ga and 1 In", "bonds_broken": "2 In–O, 3 Ga–O and 1 Zn–O", "bonds_made": "2 In–O, 4 Ga–O and 1 Zn–O"}, "over_the_lowest_eV": {"r²SCAN": 0.0, "HSE06": 0.0, "DD-PBE0": 0.0, "HISS": 0.08, "HSE06, relaxed": 0.0}, "share_of_the_defect's_time_in_r²SCAN": {"100 °C": "39%", "400 °C": "14%"}}, {"site": "O 131 (In2Zn)", "film's_change": {"furthest_move": "O by 1.80 Å", "move_over_0.5_Å": "8 O and 2 Ga", "bonds_broken": "1 In–O, 5 Ga–O and 1 Zn–O", "bonds_made": "2 In–O, 3 Ga–O and 1 Zn–O"}, "over_the_lowest_eV": {"r²SCAN": 0.04, "HSE06": 0.04, "DD-PBE0": 0.03, "HISS": 0.08, "HSE06, relaxed": 0.05}, "share_of_the_defect's_time_in_r²SCAN": {"100 °C": "10%", "400 °C": "7%"}}, {"site": "O 126 (In2Zn2)", "film's_change": {"furthest_move": "Ga by 1.96 Å", "move_over_0.5_Å": "4 Ga, 18 O, 4 In and 2 Zn", "bonds_broken": "2 In–O, 5 Ga–O and 5 Zn–O", "bonds_made": "7 In–O, 5 Ga–O and 5 Zn–O"}, "over_the_lowest_eV": {"r²SCAN": 0.14, "HSE06": 0.22, "DD-PBE0": 0.29, "HISS": 0.53, "HSE06, relaxed": 0.21}, "share_of_the_defect's_time_in_r²SCAN": {"100 °C": "50%", "400 °C": "74%"}, "notes": ["Here or in a minimum beside it the film itself has relaxed for good, for which 0.13 eV, from the search, was added to every method's energy."]}, {"site": "O 80 (Ga3Zn)", "film's_change": {"furthest_move": "O by 0.45 Å", "bonds_broken": "1 Ga–O"}, "over_the_lowest_eV": {"r²SCAN": 0.19, "HSE06": 0.09, "DD-PBE0": 0.04, "HISS": 0.0, "HSE06, relaxed": 0.08}, "share_of_the_defect's_time_in_r²SCAN": {"100 °C": "0%", "400 °C": "1%"}}], "lowest_way_across_in_r²SCAN": {"steps": 5, "sites": "O 90 (InGa3), O 93 (Ga2Zn), O 91 (In2GaZn), O 74 (In2Zn), O 90 (InGa3)"}, "limiting_steps": [{"step": "the film rearranges about the defect", "top": "a saddle", "sites": ["Ga4", "In2Ga"], "O_moves_Å": 0.69, "film's_change": {"furthest_move": "Ga by 0.85 Å", "move_over_0.5_Å": "1 Ga and 4 O", "bonds_broken": "1 In–O, 1 Ga–O and 1 Zn–O", "bonds_made": "3 Ga–O"}, "moving_O's_metals": "Ga at 1.83 Å (4 O), Ga at 1.86 Å (4 O), Ga at 2.22 Å (5 O)", "atoms_within_3.5_Å_of_the_moving_O_xyz": "O 0.00 0.00 0.00; Ga 0.91 -1.42 -0.71; Ga -1.56 0.85 -0.55; Ga 0.87 2.02 0.31; Ga -0.99 -1.90 1.46; O -0.90 2.45 0.04; O 1.76 1.31 1.74; O -1.69 -2.35 -0.15; O 0.63 -2.71 0.82; O 2.71 -1.21 -0.40; O -2.09 0.09 -2.21; O 0.60 -1.79 -2.44; Zn 2.84 -0.18 1.30; O -3.09 0.36 0.34; O 1.93 2.25 -1.16; O -1.03 -1.07 3.00", "imaginary_wavenumber_cm⁻¹": 145, "over_the_lowest_site_eV": {"r²SCAN": 1.7, "HSE06": 1.76, "DD-PBE0": 1.83, "HISS": 2.06, "HSE06, relaxed": 1.76}, "prefactor_from_r²SCAN's_lowest_site_THz": {"100 °C": 280.0, "200 °C": 260.0, "300 °C": 250.0, "400 °C": 240.0}, "share_of_the_network's_resistance_in_r²SCAN": {"100 °C": "91%", "400 °C": "80%"}}, {"step": "the film rearranges about the defect", "top": "a saddle", "sites": ["InGa3"], "O_moves_Å": 1.16, "film's_change": {"furthest_move": "O by 1.16 Å", "move_over_0.5_Å": "4 O and 1 Ga", "bonds_broken": "1 In–O, 1 Ga–O and 1 Zn–O", "bonds_made": "1 In–O, 1 Ga–O and 1 Zn–O"}, "moving_O's_metals": "In at 2.07 Å (6 O), In at 2.08 Å (6 O), Zn at 2.22 Å (5 O)", "atoms_within_3.5_Å_of_the_moving_O_xyz": "O 0.00 0.00 0.00; In -0.78 0.93 -1.68; In -0.85 -1.77 0.70; Zn 1.85 -0.80 -0.92; Ga -0.83 0.92 2.28; O 1.14 0.48 -2.49; O -2.08 -0.22 1.86; O 1.51 -2.46 0.01; O 0.77 0.31 2.92; O 2.92 0.80 -0.28; O -2.73 1.24 -0.85; In 2.22 2.15 -1.64", "imaginary_wavenumber_cm⁻¹": 114, "over_the_lowest_site_eV": {"r²SCAN": 1.67, "HSE06": 1.69, "DD-PBE0": 1.71, "HISS": 1.89, "HSE06, relaxed": 1.69}, "prefactor_from_r²SCAN's_lowest_site_THz": {"100 °C": 8.9, "200 °C": 8.6, "300 °C": 8.5, "400 °C": 8.5}, "share_of_the_network's_resistance_in_r²SCAN": {"100 °C": "8%", "400 °C": "5%"}, "sets_the_barrier_in": ["r²SCAN", "HSE06", "HSE06, relaxed"]}, {"step": "O moves into the vacancy", "top": "a saddle", "sites": ["In2Zn2", "InGaZn"], "O_moves_Å": 2.14, "film's_change": {"furthest_move": "O by 2.14 Å", "move_over_0.5_Å": "5 O, 1 Ga and 1 In", "bonds_broken": "2 In–O and 1 Ga–O", "bonds_made": "2 In–O, 2 Ga–O and 2 Zn–O"}, "moving_O's_metals": "Zn at 1.93 Å (4 O), In at 2.11 Å (5 O), In at 2.28 Å (6 O)", "atoms_within_3.5_Å_of_the_moving_O_xyz": "O 0.00 0.00 0.00; Zn -1.12 -1.55 0.29; In 1.54 -0.04 -1.44; In -0.98 1.99 -0.54; O 0.83 2.85 0.38; Ga 1.25 -0.42 2.72; O -2.58 1.53 0.81; O 0.23 0.05 -3.11; O -1.77 -2.18 -1.41; O 2.51 -1.72 -0.82; O -2.26 -1.47 1.84; Ga -0.88 -1.43 -2.85; O 2.82 1.55 -0.86; O 1.53 1.33 2.78; O 0.09 2.66 -2.24", "imaginary_wavenumber_cm⁻¹": 34, "over_the_lowest_site_eV": {"r²SCAN": 1.87, "HSE06": 1.81, "DD-PBE0": 1.81, "HISS": 1.85, "HSE06, relaxed": 1.79}, "prefactor_from_r²SCAN's_lowest_site_THz": {"100 °C": 48.0, "200 °C": 57.0, "300 °C": 63.0, "400 °C": 67.0}, "share_of_the_network's_resistance_in_r²SCAN": {"100 °C": "0%", "400 °C": "1%"}}, {"step": "the film rearranges about the defect", "top": "a saddle", "sites": ["In2Zn", "InGaZn"], "O_moves_Å": 1.15, "film's_change": {"furthest_move": "O by 1.15 Å", "move_over_0.5_Å": "3 O and 1 Ga", "bonds_broken": "3 Ga–O", "bonds_made": "3 Zn–O"}, "moving_O's_metals": "In at 2.00 Å (5 O), In at 2.06 Å (6 O), Zn at 2.49 Å (5 O)", "atoms_within_3.5_Å_of_the_moving_O_xyz": "O 0.00 0.00 0.00; In -0.38 -1.88 0.58; In -0.65 0.82 -1.77; Zn 2.15 -0.81 -0.96; O 1.33 0.38 -2.39; O 1.74 -2.45 0.01; O -2.62 1.25 -0.94; O 0.90 0.25 2.93; O 3.13 0.83 -0.29; Ga -0.80 0.84 3.18", "imaginary_wavenumber_cm⁻¹": 68, "over_the_lowest_site_eV": {"r²SCAN": 1.79, "HSE06": 1.73, "DD-PBE0": 1.7, "HISS": 1.76, "HSE06, relaxed": 1.72}, "prefactor_from_r²SCAN's_lowest_site_THz": {"100 °C": 10.0, "200 °C": 12.0, "300 °C": 14.0, "400 °C": 14.0}, "share_of_the_network's_resistance_in_r²SCAN": {"100 °C": "0%", "400 °C": "1%"}, "sets_the_barrier_in": ["DD-PBE0", "HISS"]}], "long-range_barrier_eV": {"r²SCAN": 1.67, "HSE06": 1.69, "DD-PBE0": 1.7, "HISS": 1.76, "HSE06, relaxed": 1.69}, "its_range_across_methods": {"eV": 0.1, "percent_of_their_mean": 6}, "that_barrier_plus_the_lowest_site's_formation_energy_eV": {"r²SCAN": 3.63, "HSE06": 4.01, "DD-PBE0": 5.04, "HISS": 5.1, "HSE06, relaxed": 4.09}, "plainly_relaxed_vacancies_over_the_lowest_site_in_r²SCAN_eV": {"least": 0.19, "median": 1.59}, "level_(+2/0)_between_the_lowest_forms,_from_the_conduction_edge_eV": {"r²SCAN": 0.21, "HSE06": 0.02, "DD-PBE0": -0.41, "HISS": -0.21, "HSE06, relaxed": -0.03}, "diffusivity": {"100 °C": {"log10_of_D_in_cm²/s": {"r²SCAN": -23.1, "HSE06": -23.6, "DD-PBE0": -24.1, "HISS": -25.0, "HSE06, relaxed": -23.6}, "range_in_decades": 1.9, "log10_of_D_at_the_edge": {"r²SCAN": -23.1, "HSE06": -23.7, "DD-PBE0": -35.0, "HISS": -30.5, "HSE06, relaxed": -24.3}}, "200 °C": {"log10_of_D_in_cm²/s": {"r²SCAN": -18.5, "HSE06": -18.7, "DD-PBE0": -19.2, "HISS": -19.9, "HSE06, relaxed": -18.7}, "range_in_decades": 1.5, "log10_of_D_at_the_edge": {"r²SCAN": -18.5, "HSE06": -18.8, "DD-PBE0": -27.6, "HISS": -24.2, "HSE06, relaxed": -19.2}}, "300 °C": {"log10_of_D_in_cm²/s": {"r²SCAN": -15.5, "HSE06": -15.6, "HISS": -16.6, "HSE06, relaxed": -15.6}, "range_in_decades": 1.1, "log10_of_D_at_the_edge": {"r²SCAN": -15.5}}, "400 °C": {"log10_of_D_in_cm²/s": {"r²SCAN": -13.4, "HSE06": -13.4, "DD-PBE0": -13.7, "HISS": -14.3, "HSE06, relaxed": -13.4}, "range_in_decades": 0.9, "log10_of_D_at_the_edge": {"r²SCAN": -13.4, "HSE06": -13.5, "DD-PBE0": -19.4, "HISS": -17.3, "HSE06, relaxed": -13.7}}}, "Arrhenius_fit_of_D": {"activation_energy_eV": {"r²SCAN": 1.61, "HSE06": 1.69, "DD-PBE0": 1.74, "HISS": 1.78, "HSE06, relaxed": 1.69}, "log10_of_D0_in_cm²/s": {"r²SCAN": -1.4, "HSE06": -0.7, "DD-PBE0": -0.6, "HISS": -1.0, "HSE06, relaxed": -0.8}}, "notes": ["In the search, the defect was undone at 29 minima of charge +2, and gains of up to 0.13 eV were added back at 39 of all 517.", "Of the minima that the fit picked, 3 were passed over for a likely gain of the film's, which wasn't added back."], "run_times": ["rough r²SCAN relaxations of a search, in our DFT code, 15 runs (168 atoms): 42 to 531 s each on 8 vCPUs (AMD EPYC, Intel Xeon).", "rough r²SCAN searches for saddles, from guesses or nudged elastic bands, with their descents, in our DFT code, 201 runs (167 atoms): 38 to 166 s each on one H200.", "rough r²SCAN relaxations of a search, in our DFT code, 132 runs (168 atoms): 8 to 51 s each on one H200.", "rough r²SCAN relaxations of a search, in our DFT code, 7 runs (168 atoms): 10 to 28 s each on one H100.", "rough r²SCAN searches for saddles, from guesses or nudged elastic bands, with their descents, in our DFT code, 9 runs (167 atoms): 51 to 128 s each on one H100.", "r²SCAN relaxation and single point, in our DFT code, 5 runs (167 atoms): 12 to 17 s each on one H200.", "single points in HSE06, DD-PBE0, HISS, with the search for lower states, in our DFT code, 10 runs (167 atoms): 38 to 51 s each on one H200.", "HSE06 relaxation and single point, in our DFT code, 5 runs (167 atoms): 22 to 31 s each on one H200.", "the whole cell's rough r²SCAN force constants, by finite differences, in our DFT code, 11 runs (167 atoms): 122 to 168 s each on one H200.", "single points in HSE06, DD-PBE0, HISS, with the search for lower states, in our DFT code, 2 runs (167 atoms): 49 to 53 s each on one H100.", "r²SCAN saddle search and single point, in our DFT code, 6 runs (167 atoms): 13 to 20 s each on one H200.", "HSE06 saddle search and single point, in our DFT code, 5 runs (167 atoms): 29 to 36 s each on one H200.", "HSE06 saddle search and single point, in our DFT code, 2 runs (167 atoms): 34 to 48 s each on one H100.", "the molecule O₂ in each method, in our DFT code (2 atoms): 229 s on 8 vCPUs (AMD EPYC).", "r²SCAN saddle search and single point, in our DFT code (167 atoms): 210 s on 8 vCPUs (AMD EPYC).", "the whole cell's rough r²SCAN force constants, by finite differences, in our DFT code (167 atoms): 128 s on one H100."]}